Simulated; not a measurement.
{"property": "binding of a point defect to a dislocation", "host": "Mo", "host_structure": "bcc", "dislocation": "⟨100⟩ edge dislocation", "burgers_vector": "⟨100⟩, 3.13 Å long", "line": "⟨011⟩", "glide_plane": "{011}", "defect": "Y in place of Mo", "series": ["Substitutes for Mo, and its vacancy, at the ⟨100⟩ edge dislocation in Mo, by defect", "Y in place of Mo at the dislocations of Mo, by dislocation", "Substitutional Y at the ⟨100⟩ edge dislocation in bcc elements, by host"], "definition": "The defect's energy in the perfect crystal less that at its best place found at the core, each over the same cell without it, so that a positive value means attraction. The defect is defined by the atoms added and removed, and may take any shape.", "cell": "A periodic cell of 588 atoms, 8.9 Å long along the line, has two straight dislocations of opposite sign. Each lies 20 Å from the nearest other, and the cell was strained to cancel its mean normal stresses across the line, which leaves shear stresses of up to 0.5 GPa. One dislocation takes the defect.", "method": "Plane-wave PAW DFT in our DFT code, at 0 K, with no vibrations or spin–orbit coupling. Every run has a cutoff of 330 eV (the middle of its fade, and below the program's default for many elements) and Gaussian smearing of 0.25 eV. PBEsol relaxed the structures, at its own lattice. The values in r²SCAN and RPBE are single points on those, scaled to each one's own volume. Each supercell's energy follows our DFT code's search for lower electronic states, magnetic ones included. The reference is a perfect supercell of 252 atoms with the same length along the line. Forces are under 0.02 eV/Å, with the atoms over 11 Å across the line from the defect held, on a 1×1×2 k-mesh that is shifted by a quarter step. Half-shifted meshes of 2×2×7 and 3×3×7 in the two cells, run from the same moments with no new search, change PBEsol's binding by +0.08 eV, which is added to each method's value. They also decide between places within 0.08 eV.", "search": "At the core the learned potential PET-MAD made 47 relaxations, from unlike sites and from random leaps. DFT relaxed 4 structures: the lowest of those and some sites picked for their strain or bonding. The perfect crystal was searched likewise, with 1 in DFT.", "known_errors": "This kind of calculation narrowly missed its check against measurements. r²SCAN gave 9 of 13 bindings within a factor of 1.5 (median error 18%), while H in Al, N in Fe, O in Ta and Ag in Al were 36 to 70% too weak. Differences between like cases had 13 of 16 signs right, but a median error of 53%, where 50% was allowed. That covers only the hosts Al, Fe, Ni, Cu, Ag, Ta and W. In a test with embedded-atom potentials, this cell bound a vacancy 3% more strongly in W and 0% more strongly in Fe than a cell over twice as wide. In 5 DFT repeats, a line at least half as long again changed the binding by 0.015 eV (3%) on average. In 11 random cases, a search twice as wide and from another seed changed none by over 0.03 eV (3%). On nine bindings in Al, Cu, Mo and W, eight of them in smaller cells, r²SCAN in VASP differed by 0.012 eV (2%) on average, and by at most 0.035 eV (9%). On 27 in Al, Nb and Ta it differed by 0.029 eV (4%) on average, and most for Fe, whose moments differed too: by 0.12 eV (14%) in Ta, and by 0.23 eV in Nb, where our DFT code found no binding. In 58 tests of r²SCAN, PBEsol and RPBE on small cells, these settings gave forces within 0.5% of those at 600 eV with the default cores.", "binding_energy_eV": {"PBEsol": 2.49, "r²SCAN": 2.69, "RPBE": 2.47}, "agreement": "All find attraction. They span 0.22 eV, or 9% of their mean size.", "by_place": {"about": "PBEsol's binding at each unlike place that it relaxed, on the relaxations' mesh, plus the finer meshes' change of the best place's binding. So the other rows can be 0.1 eV off.", "columns": ["x from the core's middle (Å)", "y", "the clean site's volume (% over the crystal's)", "nearest atoms", "binding (eV)"], "rows": [[0.8, 1.0, 23.7, "9 Mo at 2.62–3.26 Å", 2.49], [-0.7, 1.0, 21.1, "9 Mo at 2.62–3.26 Å", 2.26], [0.8, -0.7, -6.2, "9 Mo at 2.73–3.13 Å", 0.03], [3.9, -14.6, -0.3, "14 Mo at 2.78–3.18 Å", -0.04, "between the dislocations"]]}, "structures_in_PBEsol": {"about": "Of the main states. Atoms are given in Å from the guest, with z along the line, and at the core y normal to {011}. The crystal's nearest neighbours are 2.71 Å apart. A Löwdin charge depends on its basis, and suits only a comparison of the two places.", "clean_core": {"atoms_unlike_the_crystal's_by_common_neighbour_analysis_in_4.43_ang_of_line": {"other": 12}}, "at_the_core": {"ang_from_the_core's_middle": 1.3, "side": "away from the extra half-plane (stretched)", "clean_site's_Voronoi_volume_percent_over_the_crystal's": 23.7, "nearest_atoms": "9 Mo at 2.62–3.26 Å", "ang_off_its_site": 0.66, "host_atoms_that_moved_over_0.3_bonds": 0, "Lowdin_charge_e": -0.16, "moment_added_to_the_cell_muB": 0.0, "atoms": ["Y 0.00 0.00 0.00", "Mo 0.03 -2.62 0.00", "Mo -1.89 2.28 0.00", "Mo 1.96 2.25 0.00", "Mo 0.15 2.17 -2.23", "Mo 0.14 2.16 2.24", "Mo -2.27 0.20 2.31", "Mo -2.27 0.20 -2.32", "Mo 2.35 0.11 -2.25", "Mo 2.35 0.11 2.26", "Mo -1.38 -2.23 2.21", "Mo -1.38 -2.23 -2.21", "Mo -2.75 -2.06 0.00", "Mo 1.39 -2.24 2.23", "Mo 1.39 -2.24 -2.23", "Mo 2.80 -2.11 0.00", "Mo -3.83 0.25 0.00", "Mo 3.91 0.20 0.00"]}, "in_the_perfect_crystal": {"nearest_atoms": "14 Mo at 2.79–3.17 Å", "ang_off_its_site": 0.0, "host_atoms_that_moved_over_0.3_bonds": 0, "Lowdin_charge_e": -0.48, "moment_added_to_the_cell_muB": 0.0, "atoms": ["Y 0.00 0.00 0.00", "Mo 1.61 0.00 -2.27", "Mo -1.61 0.00 2.27", "Mo -1.61 0.00 -2.28", "Mo 1.61 0.00 2.28", "Mo 1.61 -2.28 0.00", "Mo 1.61 2.28 0.00", "Mo -1.61 2.28 0.00", "Mo -1.61 -2.28 0.00", "Mo 0.00 -2.24 -2.23", "Mo 0.00 2.24 2.23", "Mo 0.00 -2.24 2.23", "Mo 0.00 2.24 -2.23", "Mo -3.17 0.00 0.00", "Mo 3.17 0.00 0.00"]}}, "run_times": ["PBEsol relaxation of the host alone in the dipole's cell, with a search for lower electronic states, in our DFT code (588 atoms): 166 s on one H200.", "a search of a defect's sites and shapes, with the learned potential PET-MAD, 2 runs (252 to 588 atoms): 66 to 173 s each on 16 vCPUs (AMD EPYC).", "PBEsol relaxation of the defect in the dipole's cell, with a search for lower electronic states, in our DFT code (588 atoms): 233 s on one H100.", "PBEsol relaxation of the defect in the dipole's cell, with a search for lower electronic states, in our DFT code, 3 runs (588 atoms): 209 to 265 s each on one H200.", "PBEsol single point of the host alone in the dipole's cell, on a finer mesh, in our DFT code (588 atoms): 70 s on one H200.", "PBEsol single point of the defect in the dipole's cell, on a finer mesh, in our DFT code (588 atoms): 77 s on one H200.", "r²SCAN single point of the defect in the dipole's cell, with a search for lower electronic states, in our DFT code (588 atoms): 329 s on one H200.", "r²SCAN single point of the host alone in the dipole's cell, with a search for lower electronic states, in our DFT code (588 atoms): 254 s on one H200.", "RPBE single point of the defect in the dipole's cell, with a search for lower electronic states, in our DFT code (588 atoms): 189 s on one H200.", "RPBE single point of the host alone in the dipole's cell, with a search for lower electronic states, in our DFT code (588 atoms): 136 s on one H200.", "PBEsol relaxation of the host alone in the perfect supercell, with a search for lower electronic states, in our DFT code (252 atoms): 1,207 s on 16 vCPUs (AMD EPYC).", "PBEsol relaxation of the defect in the perfect supercell, with a search for lower electronic states, in our DFT code (252 atoms): 1,364 s on 16 vCPUs (AMD EPYC).", "PBEsol single point of the host alone in the perfect supercell, on a finer mesh, in our DFT code (252 atoms): 23 s on one H200.", "PBEsol single point of the defect in the perfect supercell, on a finer mesh, in our DFT code (252 atoms): 32 s on one H200.", "r²SCAN single point of the defect in the perfect supercell, with a search for lower electronic states, in our DFT code (252 atoms): 2,491 s on 16 vCPUs (AMD EPYC).", "r²SCAN single point of the host alone in the perfect supercell, with a search for lower electronic states, in our DFT code (252 atoms): 2,073 s on 16 vCPUs (AMD EPYC).", "RPBE single point of the defect in the perfect supercell, with a search for lower electronic states, in our DFT code (252 atoms): 1,157 s on 16 vCPUs (AMD EPYC).", "RPBE single point of the host alone in the perfect supercell, with a search for lower electronic states, in our DFT code (252 atoms): 1,298 s on 16 vCPUs (AMD EPYC)."]}